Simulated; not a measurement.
{"property": "nucleation of a metal on a surface: a small cluster, flat against heaped", "metal": "Re", "atoms": 5, "substrate": "W(110)", "series": ["Re clusters on W(110), by the number of atoms", "Clusters of 5 atoms on W(110), by the metal", "Clusters of 5 Re atoms, by the substrate"], "slab": "The slab was cut from the bulk crystal, and its lowest 48 atoms are held. Its cell has 96 atoms.", "method": "Plane-wave PAW DFT, with a dipole correction, a 3×3 k-mesh and 0.15 eV of Gaussian smearing, from which the energies are extrapolated to none. r²SCAN+rVV10 (cutoff 450 eV) chose the structures. RPBE (420 eV) and PBEsol (420 eV) relaxed those again wherever they give a value, with no wider search. Each of these has its own lattice constant. In the DFT code each final energy had a search for lower electronic states with collinear spins, which doesn't try every magnetic order. There is no spin–orbit, zero-point or thermal term, and no vibrations were calculated. The free atom is in each method's lowest state, which needn't be the real atom's.", "search": "The learned potentials PET-MAD-S v1.6.0 and PET-OMat-S v1.0.0 (with D3) relaxed 200 random, grown and altered starts, and any that split or came within 4.3 Å of its periodic image was dropped. r²SCAN+rVV10 at 450 eV on a 2×2 k-mesh shifted off Γ began to relax 16 of their low structures, and went on with 4, of which 2 had the full settings. A potential also chose some of the relaxations' steps, but every structure here ends on DFT's own forces (at most 0.06 eV/Å, or 0.08 in the other relaxed methods).", "definitions": "A cluster is heaped if an atom sits on top of others, or stands over 1.2 Å above one and clearly further from the slab, so an upright one counts. Any other is called flat, and can be tilted, puckered or even three-dimensional. Either may be a saddle. One under which a bond of the slab has parted counts apart, as reacted. Reactions, alloying and defects weren't searched for. But for their difference, the energies are of the lower of flat and heaped, and a positive binding is a gain.", "known_errors": "This method missed our own marks against measurements. In r²SCAN+rVV10, dimers' binding on metals had a median error of 47% (0.09 eV; always guessing the measured median gives 34%), too strong in 6 of 14, with the right sign in 10 of 11 changes over 0.1 eV. Lone atoms' binding, nearly all on metals, had a median error of 26% (0.53 eV; always guessing the measured median gives 15%), too strong in 21 of 26, with the right sign in 48 of 62 changes over 0.1 eV. Whether the flat cluster of six is the lower gave the observed wetting in 50 of 59 pairs, and wrongly said 'wets' in 9 and 'does not wet' in 0, while guessing that metals alone are wetted gets 50. No nitride, silica or passivated face was among these. A search of twice the effort from another seed, on 25 random pairs of this sort, ended over 0.1 eV lower for 8 of 129 structures and as much higher for 1 (by at most 1.2 eV, or 11% of that one's binding against free atoms). It found 6 forms that the first hadn't, and missed 3. With a denser mesh (and a metal one layer thicker) or a wider sheet, the binding per atom of 12 clusters of four against free atoms moved by at most 0.09 eV (2%). Heaped less flat moved by at most 0.11 eV (10% of its mean size), but for one case whose new search missed the lowest heap, by 2.0 eV.", "doubts": ["Some of these results are doubtful; see the notes after them."], "energies_eV": {"heaped less flat, for the whole cluster (positive if flat is lower)": {"r²SCAN+rVV10": 1.36, "RPBE": 1.07, "PBEsol": 1.1}, "binding per atom, against lone adatoms": {"r²SCAN+rVV10": 0.18, "RPBE": 0.11, "PBEsol": 0.27}, "binding of the last atom, against a lone adatom": {"r²SCAN+rVV10": 0.3, "RPBE": 0.24, "PBEsol": 0.36}, "energy per atom over the bulk metal": {"r²SCAN+rVV10": 0.83, "RPBE": 0.68, "PBEsol": 0.89}, "binding per atom, against free atoms": {"r²SCAN+rVV10": 7.13, "RPBE": 6.36, "PBEsol": 7.89}, "binding against two clusters, of 3 and 2 atoms": {"r²SCAN+rVV10": 0.87, "RPBE": 0.67, "PBEsol": 1.03}}, "agreement_on_the_sign": {"heaped less flat, for the whole cluster (positive if flat is lower)": "all 3 methods agree", "binding per atom, against lone adatoms": "all 3 methods agree"}, "structures_in_r²SCAN+rVV10": {"surface_cell_ang": [[10.95, -7.74], [7.3, 10.33]], "flat": {"shape": "planar", "raised_atoms": 0, "distances_between_neighbours_ang": [2.49, 2.5, 2.51, 2.61, 2.69, 3.22], "each_atom's_nearest_in_the_slab_ang": ["W 2.52, W 2.59", "W 2.49, W 2.61, W 2.82", "W 2.56, W 2.57, W 2.77", "W 2.40, W 2.49", "W 2.52, W 2.55"], "heights_over_the_clean_slab's_highest_atom_but_H_ang": [2.0, 1.98, 2.04, 1.94, 2.0], "largest_move_of_a_slab_atom_but_H_ang": 0.13, "bader_charge_e": -1.92, "atoms'_Hirshfeld_moments_muB": [0.0, 0.0, 0.0, 0.0, 0.0], "moment_of_the_cell_muB": 0.0, "work_function_eV": 4.5, "binding_within_the_cluster_lifted_off_and_frozen_eV": 12.41, "binding_of_that_frozen_cluster_to_the_slab_eV": 23.25, "distance_to_its_periodic_image_ang": 7.4, "atoms_from_its_middle_ang": ["Re 0.03 1.57 0.01", "Re 0.78 -0.82 -0.01", "Re -2.46 1.33 0.04", "Re 3.47 -1.01 -0.05", "Re -1.82 -1.07 0.01"], "nearest_slab_atoms_ang": ["W 2.70 -2.36 -1.88", "W 1.85 0.32 -1.95", "W 4.53 0.25 -1.92", "W 0.91 2.87 -1.96", "W -2.78 -2.36 -1.94", "W -0.93 0.24 -1.99", "W -1.84 2.87 -1.91", "W -3.71 0.23 -1.91", "W -0.03 -2.38 -1.94", "W 5.43 -2.35 -1.87", "W -4.56 2.81 -1.89"]}, "heaped": {"shape": "three-dimensional", "raised_atoms": 1, "distances_between_neighbours_ang": [2.46, 2.46, 2.49, 2.49, 2.51, 2.51, 2.51, 2.51], "each_atom's_nearest_in_the_slab_ang": ["W 2.53, W 2.62", "W 2.64, W 2.64, W 2.70", "W 3.71", "W 2.64, W 2.64, W 2.70", "W 2.53, W 2.62"], "heights_over_the_clean_slab's_highest_atom_but_H_ang": [2.02, 2.05, 3.77, 2.05, 2.02], "largest_move_of_a_slab_atom_but_H_ang": 0.11, "bader_charge_e": -1.0, "atoms'_Hirshfeld_moments_muB": [0.0, 0.0, 0.0, 0.0, 0.0], "moment_of_the_cell_muB": 0.0, "work_function_eV": 4.54, "binding_within_the_cluster_lifted_off_and_frozen_eV": 15.74, "binding_of_that_frozen_cluster_to_the_slab_eV": 18.56, "distance_to_its_periodic_image_ang": 9.2, "atoms_from_its_middle_ang": ["Re -1.00 -1.42 -0.36", "Re -1.48 1.05 -0.33", "Re 0.00 0.00 1.38", "Re 1.48 -1.05 -0.33", "Re 1.00 1.42 -0.36"], "nearest_slab_atoms_ang": ["W -1.87 -2.65 -2.40", "W 1.87 2.65 -2.40", "W 0.00 0.00 -2.32", "W -0.89 2.66 -2.32", "W -2.81 -0.05 -2.32", "W 2.81 0.05 -2.32", "W 0.89 -2.67 -2.32", "W -3.60 2.55 -2.29", "W 3.60 -2.55 -2.29"]}}, "lone_adatom": {"binding_against_the_free_atom_eV": {"r²SCAN+rVV10": 6.95, "RPBE": 6.25, "PBEsol": 7.63}, "in_r²SCAN+rVV10": {"each_atom's_nearest_in_the_slab_ang": ["W 2.41, W 2.41, W 2.77, W 2.77"], "heights_over_the_clean_slab's_highest_atom_but_H_ang": [1.79], "largest_move_of_a_slab_atom_but_H_ang": 0.12, "bader_charge_e": -0.6, "atoms'_Hirshfeld_moments_muB": [0.0], "moment_of_the_cell_muB": 0.0, "work_function_eV": 4.67}}, "free_atom's_unpaired_electrons": {"r²SCAN+rVV10": 5.0, "RPBE": 5.0, "PBEsol": 5.0}, "bulk_metal_cohesive_energy_eV": {"r²SCAN+rVV10": 7.96, "RPBE": 7.04, "PBEsol": 8.79}, "clean_slab_in_r²SCAN+rVV10": {"work_function_eV": 4.98}, "other_runs": "Those of the lone adatom, the clean slab and the other references are in this pair's record of two atoms, and each smaller cluster's in its own.", "notes_on_the_results": {"doubts": ["The program questioned the state or energy of the heaped cluster in r²SCAN+rVV10 (unconfirmed_nonmagnetic_state)."]}, "run_times": ["search for a cluster's structures on the learned potential PET-MAD-S v1.6.0 (101 atoms): 640 s on 8 vCPUs (AMD EPYC).", "search for a cluster's structures on the learned potential PET-OMat-S v1.0.0 (101 atoms): 234 s on 8 vCPUs (Intel Xeon).", "r²SCAN+rVV10 points of a first look at a cluster (first steps chosen on PET-MAD-S v1.6.0, corrected to them), in the DFT code, 7 runs (101 atoms): 551 to 1,727 s each on 16 vCPUs (AMD EPYC, AMD EPYC 9755, Intel Xeon, Intel Xeon 6975P-C).", "r²SCAN+rVV10 points of a first look at a cluster (first steps chosen on PET-OMat-S v1.0.0, corrected to them), in the DFT code, 9 runs (101 atoms): 437 to 1,217 s each on 16 vCPUs (AMD EPYC, Intel Xeon, Intel Xeon 6975P-C, Intel Xeon Platinum 8488C).", "r²SCAN+rVV10 points that relax a cluster (first steps chosen on PET-OMat-S v1.0.0, corrected to them), in the DFT code, 3 runs (101 atoms): 477 to 849 s each on 8 vCPUs (AMD EPYC, Intel Xeon).", "r²SCAN+rVV10 points that relax a cluster (first steps chosen on PET-MAD-S v1.6.0, corrected to them), in the DFT code (101 atoms): 405 s on 8 vCPUs (AMD EPYC 9755).", "r²SCAN+rVV10 points that relax a cluster, with the search for lower states (first steps chosen on PET-OMat-S v1.0.0, corrected to them), in the DFT code, 2 runs (101 atoms): 675 to 1,325 s each on 32 vCPUs (AMD EPYC).", "RPBE points that relax a cluster, with the search for lower states (first steps chosen on PET-OMat-S v1.0.0, corrected to them), in the DFT code, 2 runs (101 atoms): 450 to 1,473 s each on 32 vCPUs (AMD EPYC, Intel Xeon).", "PBEsol points that relax a cluster, with the search for lower states (first steps chosen on PET-OMat-S v1.0.0, corrected to them), in the DFT code, 2 runs (101 atoms): 251 to 767 s each on 32 vCPUs (AMD EPYC, Intel Xeon).", "r²SCAN+rVV10 single points of a cluster lifted off its slab, with the search for lower states, in the DFT code, 2 runs (5 atoms): 627 to 702 s each on 8 vCPUs (Intel Xeon)."]}